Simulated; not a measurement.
{"series": "Adsorption of the compounds MF3 on amorphous InGaZnO₄ with 6.9 OH per nm²", "what_changes": "the central atom M", "about": "These values are gathered from the members' own records, and the series may have further members that aren't given here. A pair of members is compared in the methods that have both. The methods disagree on it if two put it in opposite orders, each by more than any stated margin, and it's otherwise too close to tell if one is within that margin. Signs are counted likewise. A percentage is null where the mean size is within the margin. Agreement between methods doesn't show that they're right.", "quantities": [{"quantity": "adsorption energy, in eV", "methods_and_checks": ["Plane-wave PAW DFT, with one adsorbate in a periodic slab's cell. A learned potential proposed the poses, r²SCAN+rVV10 relaxed the best, and the other functionals took its lowest structure, which they relaxed again on metals and left as it was elsewhere, so another form may be lower in them. Each value is for the lowest structure found in which the adsorbate stays whole, counted from the clean slab and the free adsorbate, and is negative for binding. A member that reacted in every start, or in effect in its lowest structure, is missing. Reactions weren't searched for and no barrier was calculated, so a member with no remark on a lower product may be only metastable too. Members can also differ in their cell, as each one's coverage shows, and unlike surfaces in their slab's thickness and in how fully they're ended."], "members": [{"member": "BF3", "note": "0.9 per nm²; B bonded to the surface's O at 1.42 Å, hydrogen-bonded, with 1 B–F bond much stretched, with 1 Ga–O bond of the slab opened; counted from a metastable form of the clean slab; its class is unchecked against measurements; its own record has a doubt", "r²SCAN+rVV10": -1.9, "rev-vdW-DF2": -1.6, "RPBE-D3": -1.46, "HSE06-D3": -1.71, "ωB97M-V": -1.91}, {"member": "NF3", "note": "0.9 per nm²; no bond to the surface; counted from a metastable form of the clean slab; the search also met a lower product of a reaction, at -4.60 eV in r²SCAN+rVV10; its class is unchecked against measurements", "r²SCAN+rVV10": -0.38, "rev-vdW-DF2": -0.23, "RPBE-D3": -0.15, "HSE06-D3": -0.24, "ωB97M-V": -0.35}, {"member": "ClF3", "note": "0.9 per nm²; Cl partly bonded to the surface's O at 2.10 Å, hydrogen-bonded; counted from a metastable form of the clean slab; the search also met a lower product of a reaction, at -2.45 eV in r²SCAN+rVV10; its class is unchecked against measurements", "r²SCAN+rVV10": -1.28, "rev-vdW-DF2": -1.15, "RPBE-D3": -0.9, "HSE06-D3": -0.88, "ωB97M-V": -0.87}], "agreement": {"margin": 0.05, "all methods": {"on_each_member's_sign": {"agree": 3, "disagree": 0}, "on_each_pair's_order": {"agree": 3, "disagree": 0}}, "rev-vdW-DF2 against r²SCAN+rVV10": {"on_each_member's_sign": {"agree": 3, "disagree": 0}, "on_each_pair's_order": {"agree": 3, "disagree": 0}, "mean_difference": 0.193, "mean_absolute_difference_as_percent_of_the_mean_size": 16.3, "mean_absolute_difference_in_changes_between_members_as_percent_of_their_mean_size": 11.2}, "RPBE-D3 against r²SCAN+rVV10": {"on_each_member's_sign": {"agree": 3, "disagree": 0}, "on_each_pair's_order": {"agree": 3, "disagree": 0}, "mean_difference": 0.35, "mean_absolute_difference_as_percent_of_the_mean_size": 29.5, "mean_absolute_difference_in_changes_between_members_as_percent_of_their_mean_size": 13.8}, "HSE06-D3 against r²SCAN+rVV10": {"on_each_member's_sign": {"agree": 3, "disagree": 0}, "on_each_pair's_order": {"agree": 3, "disagree": 0}, "mean_difference": 0.243, "mean_absolute_difference_as_percent_of_the_mean_size": 20.5, "mean_absolute_difference_in_changes_between_members_as_percent_of_their_mean_size": 17.1}, "ωB97M-V against r²SCAN+rVV10": {"on_each_member's_sign": {"agree": 3, "disagree": 0}, "on_each_pair's_order": {"agree": 3, "disagree": 0}, "mean_difference": 0.143, "mean_absolute_difference_as_percent_of_the_mean_size": 12.6, "mean_absolute_difference_in_changes_between_members_as_percent_of_their_mean_size": 27.6}}}]}